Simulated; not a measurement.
{"series": "Ideal strengths of polar orthorhombic ZrO2", "what_changes": "the load", "about": "These values are gathered from the members' own records, and the series may have further members that aren't given here. A pair of members is compared in the methods that have both. The methods disagree on it if two put it in opposite orders, each by more than any stated margin, and it's otherwise too close to tell if one is within that margin. Signs are counted likewise. A percentage is null where the mean size is within the margin. Agreement between methods doesn't show that they're right.", "quantities": [{"quantity": "the peak stress, in GPa", "methods_and_checks": [{"for": ["tension along [0 0 1]", "tension along [0 1 0]", "tension along [1 0 0]"], "about": "The ideal strength is the first peak of the true stress against the engineering strain, along a path that keeps the cell's periodicity and the symmetry that the load leaves. It is an upper bound for a crystal with no defects, and real ones usually fail far below it. Each functional followed its own path in VASP 6.6.1 (a patched build), but any value of HSE06's is an estimate from a single point. On the cases calculated so far, the main method missed its check against published measurements, most of them taken from abstracts or at second hand: the limit in tension should be at least the strength of the best whiskers, nanowires and sheets, and was 2.4 times that at the median of 31 axes. But it was over 10% below in 5, mostly fcc metals along [1 1 0], whose measurements are themselves doubtful. Over all, the order was right in 84% of the pairs whose measurements differ by over 30%."}, {"for": ["shear on (0 0 1) along [0 1 0]", "shear on (0 0 1) along [1 0 0]", "shear on (1 1 0) along [0 0 1]"], "about": "The ideal strength is the first peak of the true stress against the engineering strain, along a path that keeps the cell's periodicity and the symmetry that the load leaves. It is an upper bound for a crystal with no defects, and real ones usually fail far below it. Each functional followed its own path in VASP 6.6.1 (a patched build), but any value of HSE06's is an estimate from a single point. On the cases calculated so far, the main method missed its check against published measurements, most of them taken from abstracts or at second hand: a crystal's lowest limit in shear differed from the stress at an indenter's first pop-in by 38% (1.9 GPa) at the median of 22 crystals, and was the higher in 12, and the order was right in 83% of the pairs whose measurements differ by over 30%."}], "members": [{"member": "tension along [0 0 1]", "note": "The functionals peak at very different strains, so they may not fail in the same way.", "r2SCAN": 21.4, "PBEsol": 21.4, "RPBE": 12.1, "HSE06": 22.8}, {"member": "tension along [0 1 0]", "r2SCAN": 37.6, "PBEsol": 36.7, "RPBE": 28.6, "HSE06": 37.2}, {"member": "tension along [1 0 0]", "note": "The functionals peak at very different strains, so they may not fail in the same way.", "r2SCAN": 9.79, "PBEsol": 12.2, "RPBE": 2.28, "HSE06": 8.58}, {"member": "shear on (0 0 1) along [0 1 0]", "r2SCAN": 7.4, "PBEsol": 7.09, "RPBE": 5.52, "HSE06": 7.57}, {"member": "shear on (0 0 1) along [1 0 0]", "note": "The functionals peak at very different strains, so they may not fail in the same way.", "r2SCAN": 4.5, "PBEsol": 5.02, "RPBE": 1.21, "HSE06": 4.01}, {"member": "shear on (1 1 0) along [0 0 1]", "note": "The functionals peak at very different strains, so they may not fail in the same way.", "r2SCAN": 5.61, "PBEsol": 6.07, "RPBE": 1.69, "HSE06": 5.4}], "agreement": {"margin": 0.2, "all methods": {"on_each_member's_sign": {"agree": 6, "disagree": 0}, "on_each_pair's_order": {"agree": 14, "disagree": 1}}, "PBEsol against r2SCAN": {"on_each_member's_sign": {"agree": 6, "disagree": 0}, "on_each_pair's_order": {"agree": 15, "disagree": 0}, "mean_difference": 0.363, "mean_absolute_difference_as_percent_of_the_mean_size": 5.3, "mean_absolute_difference_in_changes_between_members_as_percent_of_their_mean_size": 9.1}, "RPBE against r2SCAN": {"on_each_member's_sign": {"agree": 6, "disagree": 0}, "on_each_pair's_order": {"agree": 14, "disagree": 1}, "mean_difference": -5.82, "mean_absolute_difference_as_percent_of_the_mean_size": 40.4, "mean_absolute_difference_in_changes_between_members_as_percent_of_their_mean_size": 26.9}, "HSE06 against r2SCAN": {"on_each_member's_sign": {"agree": 6, "disagree": 0}, "on_each_pair's_order": {"agree": 15, "disagree": 0}, "mean_difference": -0.123, "mean_absolute_difference_as_percent_of_the_mean_size": 4.5, "mean_absolute_difference_in_changes_between_members_as_percent_of_their_mean_size": 7.1}}}, {"quantity": "the strain at the peak, in per cent", "methods_and_checks": [{"for": ["tension along [0 0 1]", "tension along [0 1 0]", "tension along [1 0 0]"], "about": "The ideal strength is the first peak of the true stress against the engineering strain, along a path that keeps the cell's periodicity and the symmetry that the load leaves. It is an upper bound for a crystal with no defects, and real ones usually fail far below it. Each functional followed its own path in VASP 6.6.1 (a patched build), but any value of HSE06's is an estimate from a single point. On the cases calculated so far, the main method missed its check against published measurements, most of them taken from abstracts or at second hand: the limit in tension should be at least the strength of the best whiskers, nanowires and sheets, and was 2.4 times that at the median of 31 axes. But it was over 10% below in 5, mostly fcc metals along [1 1 0], whose measurements are themselves doubtful. Over all, the order was right in 84% of the pairs whose measurements differ by over 30%."}, {"for": ["shear on (0 0 1) along [0 1 0]", "shear on (0 0 1) along [1 0 0]", "shear on (1 1 0) along [0 0 1]"], "about": "The ideal strength is the first peak of the true stress against the engineering strain, along a path that keeps the cell's periodicity and the symmetry that the load leaves. It is an upper bound for a crystal with no defects, and real ones usually fail far below it. Each functional followed its own path in VASP 6.6.1 (a patched build), but any value of HSE06's is an estimate from a single point. On the cases calculated so far, the main method missed its check against published measurements, most of them taken from abstracts or at second hand: a crystal's lowest limit in shear differed from the stress at an indenter's first pop-in by 38% (1.9 GPa) at the median of 22 crystals, and was the higher in 12, and the order was right in 83% of the pairs whose measurements differ by over 30%."}], "members": [{"member": "tension along [0 0 1]", "note": "The functionals peak at very different strains, so they may not fail in the same way.", "r2SCAN": 7.9, "PBEsol": 8.3, "RPBE": 4.4}, {"member": "tension along [0 1 0]", "r2SCAN": 15.0, "PBEsol": 15.0, "RPBE": 10.6}, {"member": "tension along [1 0 0]", "note": "The functionals peak at very different strains, so they may not fail in the same way.", "r2SCAN": 5.0, "PBEsol": 5.6, "RPBE": 2.1}, {"member": "shear on (0 0 1) along [0 1 0]", "r2SCAN": 9.6, "PBEsol": 9.6, "RPBE": 8.8}, {"member": "shear on (0 0 1) along [1 0 0]", "note": "The functionals peak at very different strains, so they may not fail in the same way.", "r2SCAN": 6.5, "PBEsol": 7.0, "RPBE": 3.0}, {"member": "shear on (1 1 0) along [0 0 1]", "note": "The functionals peak at very different strains, so they may not fail in the same way.", "r2SCAN": 7.9, "PBEsol": 8.8, "RPBE": 3.5}], "agreement": {"margin": 2.0, "all methods": {"on_each_member's_sign": {"agree": 6, "disagree": 0}, "on_each_pair's_order": {"agree": 7, "disagree": 0, "too_close_to_tell": 8}}, "PBEsol against r2SCAN": {"on_each_member's_sign": {"agree": 6, "disagree": 0}, "on_each_pair's_order": {"agree": 9, "disagree": 0, "too_close_to_tell": 6}, "mean_difference": 0.4, "mean_absolute_difference_as_percent_of_the_mean_size": 4.6, "mean_absolute_difference_in_changes_between_members_as_percent_of_their_mean_size": 10.8}, "RPBE against r2SCAN": {"on_each_member's_sign": {"agree": 6, "disagree": 0}, "on_each_pair's_order": {"agree": 7, "disagree": 0, "too_close_to_tell": 8}, "mean_difference": -3.25, "mean_absolute_difference_as_percent_of_the_mean_size": 37.6, "mean_absolute_difference_in_changes_between_members_as_percent_of_their_mean_size": 37.9}}}]}